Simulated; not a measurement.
{"formula": "FrGdHgSe3", "space_group": "Cmcm", "property": "orbital make-up of the electronic states", "method": {"name": "r²SCAN+rVV10, with Löwdin's projections of the states", "program": "our DFT code", "known_error": "In our tests on 61 crystals, our DFT code and VASP agreed within 0.05 eV on a centre and 1 point on a share nine times in ten, but another choice of orbitals often changes a share by 10 to 60% of itself, and typically moves a centre by 0.1 eV, or by 0.3 for an early metal's d and 0.7 for a metal's p."}, "notes": ["Our DFT code projects the states on free atoms' orbitals, made orthogonal by Löwdin's method, and our own script averages over energy, so counts and shares are approximate.", "A shell's centre is the mean energy of the middle 80% of its filled states, over all its element's atoms, and its marks are the means around their 10% and 90% points. Its count includes its share of the bonds, so a formally empty shell has one too.", "r²SCAN puts Gd's filled 4f states about 3 eV too high, and its empty ones too low.", "The shares of the highest filled and the lowest empty state are means over any states that are degenerate with them. Those within 0.3 eV can differ, since a flatter band nearby can outweigh that state.", "The d shell of Gd is wide enough to take in part of the neighbours' states, so its weight in the filled states can be too high.", "These states are calculated without spin–orbit coupling, which would split Gd 4f, Hg 5d and Se 4p.", "The remaining notes are on the crystal's structure and ground state.", "Nearly all the compounds of Fr from which the hull is built are copies of like elements' compounds, so a missing competing phase is likelier than usual.", "The gap in r²SCAN+rVV10 is typically 20 to 30% too narrow, by our tests.", "With spin–orbit coupling a gap in r²SCAN+rVV10 is usually too narrow, so it needn't be nearer the real one than the gap without.", "r²SCAN+rVV10 can choose the wrong magnetic order, or give one to a crystal that really has none."], "caution": "Some of these results are doubtful; see the notes after them.", "values": {"filled_shells": {"Gd 5d": {"electrons_per_atom": 1.8, "centre_eV": null, "lower_mark_eV": null, "upper_mark_eV": -1.1}, "Gd 4f": {"electrons_per_atom": 7.1, "centre_eV": -4.58, "lower_mark_eV": -4.6, "upper_mark_eV": -4.5}, "Hg 5d": {"electrons_per_atom": 9.9, "centre_eV": -6.62, "lower_mark_eV": -7.0, "upper_mark_eV": -5.7}, "Se 4p": {"electrons_per_atom": 4.8, "centre_eV": -1.67, "lower_mark_eV": -4.1, "upper_mark_eV": -0.5}}, "shares_within_0.3_eV_of_the_valence_band_top_percent": {"Se 4p": 90, "Hg 5d": 4, "Gd 4f": 3, "Gd 5d": 2, "the rest": 2}, "shares_within_0.3_eV_of_the_conduction_band_bottom_percent": {"Se 4p": 30, "Gd 5d": 3, "Gd 4f": 2, "the rest": 64}, "shares_of_the_highest_filled_state_percent": {"Se 4p": 91, "Hg 5d": 4, "Gd 4f": 3, "the rest": 1}, "shares_of_the_lowest_empty_state_percent": {"Se 4p": 26, "Gd 5d": 3, "the rest": 70}}, "structure": {"cell": {"a": 4.277, "b": 16.136, "c": 11.111}, "sites": [["Fr", "4c", 0, 0.257, 0.25], ["Gd", "4a", 0, 0, 0], ["Hg", "4c", 0, 0.548, 0.25], ["Se", "4c", 0, 0.9417, 0.25], ["Se", "8f", 0, 0.3793, 0.5414]], "relaxed_in": "r²SCAN+rVV10", "starting_structure": "a guess, made by putting other elements into another crystal's structure, with its cell estimated from like compounds, by learned potentials and a fit to DFT's volumes"}, "ground_state": {"method": "r²SCAN+rVV10", "program": "our DFT code", "energy_above_hull_meV_per_atom": 0, "magnetic_order": "antiferromagnetic"}, "notes_on_the_results": {"notes": ["Part of Gd 5d lies far down, among the s bands, which pull its lower mark down to −11.3 eV, and can pull its centre too, which comes out at −3.05 eV, so neither is given as a value.", "Energies are from the valence-band top, and states are counted down to −12 eV, or −17 for Gd 5d, Hg 5d and Se 4p. A shell may have gaps between its marks, so its centre is a mean and needn't be a level. Weight in a distant band can pull a mark far out, and the centre too.", "The rest of the states lies in shells that aren't named, such as most elements' outer s, or in no orbital, as between the atoms. At the conduction-band bottom it is so large that the named shells are a poor description. Most metals' empty p shells aren't projected on, so their neighbours' counts and shares take in part of that weight.", "The remaining notes are on the crystal's structure and ground state.", "The ground state's band edges weren't searched for again with spin–orbit coupling, so its gap with that may be too wide."]}, "run_times": {"this_property": ["Our DFT code, r²SCAN+rVV10 single point with density of states (24 atoms, 3×3×3 k-mesh, 245-point k-mesh for the density of states, spin-polarised): 6.9 min on 16 vCPUs (Intel Xeon)."]}}